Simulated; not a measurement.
{"formula": "Mg3Ta6O11", "space_group": "P-3m1", "property": "Seebeck coefficient against doping and temperature", "of": {"carriers": "electrons"}, "method": {"name": "Boltzmann equation at a constant relaxation time, on r²SCAN's bands with spin–orbit coupling", "program": "The DFT code and BoltzTraP2 26.3.1", "known_error": "In our tests on 18 doped crystals with gaps under 1 eV in r²SCAN, it missed 76 measured coefficients by 24 μV/K in the median, and nine in ten by under 100."}, "notes": ["BoltzTraP2 interpolated the bands from 117 k-points that symmetry leaves distinct, and misses further points near the edges by about 1 meV.", "Each mass is that of one parabolic band with as many electrons and the same conductivity or Seebeck coefficient. Those are of the electrons alone, and count the undoped crystal's own among them.", "The values without an axis are for grains of all orientations side by side.", "While one sign of carrier conducts, the coefficient depends on how the relaxation time changes with energy, and not on its length. The second set of values has scattering in proportion to the density of states, which in doped crystals missed measurements by more, nearly always falling short, and sometimes had the wrong sign.", "The highest power factor is sought among the dopings of 10¹⁷ to 10²¹ per cm³ that give the coefficient the carriers' own sign, and leave the Fermi level within 0.5 eV of the gap.", "Doping only moves the Fermi level in the static crystal's bands, which is crude at 10²¹ per cm³. Phonon drag and polarons are left out, and whether the crystal can be so doped or so heated isn't calculated.", "The remaining notes are on the crystal's structure and ground state.", "With spin–orbit coupling a gap in r²SCAN is usually too narrow, so it needn't be nearer the real one than the gap without."], "caution": "Some of these results are doubtful; see the notes after them.", "structure": {"cell": {"a": 6.043, "c": 7.466}, "sites": [["Mg", "1a", 0, 0, 0], ["Mg", "2d", "1/3", "2/3", 0.0744], ["Ta", "6i", 0.1532, 0.8468, 0.6519], ["O", "2d", "1/3", "2/3", 0.8091], ["O", "3f", 0.5, 0, 0.5], ["O", "6i", 0.1563, 0.8437, 0.1725]], "relaxed_in": "r²SCAN", "starting_structure": "a guess, made by putting other elements into another crystal's structure, and relaxing or resizing it with learned potentials"}, "values": {"net_doping_per_cm3": [1e+18, 1e+19, 1e+20, 1e+21], "seebeck_coefficient_microvolt_per_K": {"300 K": [-644, -447, -252, -76], "600 K": [-217, -472, -314, -120], "900 K": [-89, -165, -316, -146]}, "seebeck_coefficient_with_scattering_by_density_of_states_microvolt_per_K": {"300 K": [-593, -396, -212, -68], "600 K": [9, -408, -293, -110], "900 K": [7, -67, -292, -148]}, "seebeck_coefficient_by_axis_microvolt_per_K": {"a": {"300 K": [-639, -441, -248, -78], "600 K": [-118, -461, -319, -131], "900 K": [-12, -96, -317, -161]}, "c": {"300 K": [-653, -455, -259, -71], "600 K": [-430, -489, -308, -104], "900 K": [-300, -331, -314, -118]}}, "conductivity_over_relaxation_time_1e18_per_ohm_m_s": {"300 K": [0.019, 0.19, 1.9, 16], "600 K": [0.063, 0.17, 1.6, 14], "900 K": [0.51, 0.54, 1.5, 13]}, "conductivity_over_relaxation_time_by_axis_1e18_per_ohm_m_s": {"a": {"300 K": [0.018, 0.17, 1.7, 14], "600 K": [0.065, 0.16, 1.5, 13], "900 K": [0.56, 0.57, 1.4, 12]}, "c": {"300 K": [0.022, 0.22, 2.2, 20], "600 K": [0.06, 0.2, 1.9, 17], "900 K": [0.41, 0.47, 1.6, 13]}}, "undoped_seebeck_coefficient_microvolt_per_K": {"300 K": -128, "600 K": -96, "900 K": -80}, "undoped_seebeck_coefficient_with_scattering_by_density_of_states_microvolt_per_K": {"300 K": 395, "600 K": 122, "900 K": 15}, "undoped_seebeck_coefficient_by_axis_microvolt_per_K": {"a": {"300 K": 20, "600 K": 11, "900 K": -2}, "c": {"300 K": -468, "600 K": -360, "900 K": -296}}, "undoped_conductivity_over_relaxation_time_1e18_per_ohm_m_s": {"300 K": 0.00017, "600 K": 0.06, "900 K": 0.51}, "undoped_conductivity_over_relaxation_time_by_axis_1e18_per_ohm_m_s": {"a": {"300 K": 0.00017, "600 K": 0.064, "900 K": 0.56}, "c": {"300 K": 0.00015, "600 K": 0.052, "900 K": 0.4}}, "undoped_carriers_of_each_sign_per_cm3": {"300 K": 4700000000000000.0, "600 K": 2e+18, "900 K": 2e+19}, "fermi_level_above_the_conduction_band_bottom_eV": {"300 K": [-0.13, -0.07, -0.01, 0.1], "600 K": [-0.27, -0.19, -0.07, 0.08], "900 K": [-0.28, -0.26, -0.15, 0.06]}, "conductivity_mass_in_electron_masses": {"300 K": [1.5, 1.5, 1.5, 1.8], "600 K": [1.7, 1.7, 1.8, 2.0], "900 K": [2.0, 2.0, 2.0, 2.2]}, "seebeck_mass_in_electron_masses": {"300 K": [3.2, 3.2, 3.2, 2.6], "600 K": [2.7, 2.7, 2.7, 2.3], "900 K": [2.3, 2.3, 2.3, 2.0]}, "highest_power_factor_over_relaxation_time_1e10_W_per_m_K2_s": {"300 K": 14, "600 K": 24, "900 K": 29}, "doping_at_that_power_factor_per_cm3": {"300 K": 3e+20, "600 K": 5e+20, "900 K": 6e+20}, "seebeck_coefficient_at_that_power_factor_microvolt_per_K": {"300 K": -166, "600 K": -178, "900 K": -185}, "gap_of_these_bands_eV": 0.51}, "ground_state": {"method": "r²SCAN", "program": "dft", "energy_above_hull_meV_per_atom": 6, "magnetic_order": "none"}, "notes_on_the_results": {"notes": ["The undoped crystal's own electrons and holes change the coefficient by 10 μV/K or more up to 10¹⁹ per cm³ at 600 K and up to 10²⁰ at 900 K, and the second set's often at heavier doping and lower temperature too. Those values hang on the gap, and on giving electrons and holes the same relaxation time. r²SCAN usually makes a gap too narrow. HSE06 gives these bands a gap of 1.17 eV.", "The bands have a gap of 0.51 eV, against a gap of 0.67 eV without spin–orbit coupling.", "Within 0.3 eV of their bottom, the conduction bands have minima at L (3 valleys). Valleys with a barrier of under 15 meV between them count as one.", "The undoped values hang on the gap, and the coefficient above all on the assumption that electrons and holes have the same relaxation time. At 300, 600 and 900 K the two sets disagree even in its sign, so the bands alone don't settle it. At 300 K they hold only for a perfect crystal, since a real one's defects can outnumber so few carriers.", "The remaining notes are on the crystal's structure and ground state.", "At its size, the gap in r²SCAN is typically 20 to 40% too narrow, by our tests, and can be under half the real one."]}, "run_times": {"this_property": ["r²SCAN+SOC single point with band energies, 3 runs (20 atoms, 100 k-points): from 17 s (bands at 24 k-points) to 43 s (bands at 107 k-points) on 16 vCPUs (AMD EPYC), summing to 82 s.", "BoltzTraP2, band interpolation and Boltzmann transport (20 atoms, 5 bands, 117 irreducible k-points): 4 s on 4 vCPUs (AMD EPYC).", "BoltzTraP2, band interpolation and search for valleys (20 atoms, 5 bands, 117 irreducible k-points): 2 s on 4 vCPUs (AMD EPYC).", "Together these used 22 vCPU-minutes."]}}